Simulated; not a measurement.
{"series": "Pairs of a vacancy of As with a defect on a site of Ga in zinc-blende GaAs, at the charge -1", "what_changes": "the partner", "about": "These values are gathered from the members' own records, and the series may have further members that aren't given here. A pair of members is compared in the methods that have both. The methods disagree on it if two put it in opposite orders, each by more than any stated margin, and it's otherwise too close to tell if one is within that margin. Signs are counted likewise. A percentage is null where the mean size is within the margin. Agreement between methods doesn't show that they're right.", "quantities": [{"quantity": "the relaxation volume with the Fermi level tied to the valence band's edge, in Å³", "methods_and_checks": ["Plane-wave PAW DFT, from supercells' stresses, with each method on its own lattice. Against measurements, and as a share of their mean size, HSE06 missed the volumes of 12 dopants in Si, Ge, GaAs and diamond by 20% on average, the pressure shifts of 16 levels in Si, Ge, GaAs and InP by 19%, and the traceless dipoles of 6 defects in Si and diamond by 26%, with every clear sign right. Most of those levels' shifts are largely the band's own. No other host was checked, and so no oxide or nitride."], "members": [{"member": "Cu on a site of Ga", "HSE06": -14.2, "DD-r²SCAN": -14.8, "r²SCAN": -15.4}, {"member": "Mg on a site of Ga", "HSE06": -16.8, "DD-r²SCAN": -16.5, "r²SCAN": -17.1, "HSEsol": -17.8}], "agreement": {"margin": 0.7, "all methods": {"on_each_member's_sign": {"agree": 2, "disagree": 0}, "on_each_pair's_order": {"agree": 1, "disagree": 0}}, "DD-r²SCAN against HSE06": {"on_each_member's_sign": {"agree": 2, "disagree": 0}, "on_each_pair's_order": {"agree": 1, "disagree": 0}, "mean_difference": -0.15, "mean_absolute_difference_as_percent_of_the_mean_size": 2.9, "mean_absolute_difference_in_changes_between_members_as_percent_of_their_mean_size": 34.6}, "r²SCAN against HSE06": {"on_each_member's_sign": {"agree": 2, "disagree": 0}, "on_each_pair's_order": {"agree": 1, "disagree": 0}, "mean_difference": -0.75, "mean_absolute_difference_as_percent_of_the_mean_size": 4.8, "mean_absolute_difference_in_changes_between_members_as_percent_of_their_mean_size": 34.6}}}]}